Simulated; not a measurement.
{"formula": "PdAu2O4", "space_group": "P4/ncc", "property": "plasma frequency and Fermi velocity", "method": {"name": "r²SCAN", "program": "The DFT code and BoltzTraP2 26.3.1", "known_error": "In our tests on 28 metals, its plasma frequencies missed the measured ones by 13% in the median and were mostly too high, most of all in the magnets Fe and FeSn, at 1.7 and 2.6 times the measured."}, "notes": ["BoltzTraP2 interpolated the bands from 165 irreducible k-points. The sums over the Fermi surface are at 300 K, without spin–orbit coupling. The plasma frequency is Drude's, unscreened. All electrons are taken to have one mean free path λ, which isn't calculated. Correlations that make electrons heavier are left out."], "values": {"plasma_frequency_eV": 1.62, "rms_fermi_velocity_1e5_m_per_s": 3.83, "resistivity_times_mean_free_path_1e-16_ohm_m2": 74.5, "lowest_plasma_frequency_eV": 1.16, "highest_plasma_frequency_eV": 2.28, "resistivity_times_mean_free_path_along_best_axis_1e-16_ohm_m2": 43.0, "resistivity_times_mean_free_path_along_worst_axis_1e-16_ohm_m2": 118}, "structure": {"origin_choice": 2, "cell": {"a": 8.043, "c": 5.557}, "sites": [["Pd", "4c", 0.25, 0.25, 0.0083], ["Au", "8f", 0.1203, 0.8797, 0.25], ["O", "16g", 0.0037, 0.2268, 0.025]], "relaxed_in": "r²SCAN", "starting_structure": "a guess, made by putting other elements into another crystal's structure, and relaxing or resizing it with learned potentials"}, "ground_state": {"method": "r²SCAN", "program": "dft", "energy_above_hull_meV_per_atom": 0, "magnetic_order": "none"}, "notes_on_the_results": {"notes": ["The plasma frequency is 1.16 eV in the ab plane and 2.28 along c, with a root mean square of 1.62. On their own k-mesh, these sums have 0.088 states per eV and atom at the Fermi level.", "The resistivity times λ is 118 × 10⁻¹⁶ Ω m² in the ab plane and 43.0 along c, with a harmonic mean of 74.5."]}, "run_times": {"this_property": ["r²SCAN single point with band energies, 5 runs (28 atoms, 175 k-points): from 14 s (bands at 33 k-points) to 50 s (bands at 320 k-points) on 16 vCPUs (AMD EPYC), summing to 2.6 min.", "BoltzTraP2, band interpolation and Boltzmann transport, 3 runs (28 atoms, 6 bands): from 3 s (70 irreducible k-points) to 4 s (165 irreducible k-points) on 4 vCPUs (AMD EPYC), summing to 11 s.", "Together these used 42 vCPU-minutes."]}}